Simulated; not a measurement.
{"series": "Pairs of N on a site of O with a defect on a site of O in polar orthorhombic HfO2, at the charge +1", "what_changes": "the partner", "about": "These values are gathered from the members' own records, and the series may have further members that aren't given here. A pair of members is compared in the methods that have both. The methods disagree on it if two put it in opposite orders, each by more than any stated margin, and it's otherwise too close to tell if one is within that margin. Signs are counted likewise. A percentage is null where the mean size is within the margin. Agreement between methods doesn't show that they're right.", "quantities": [{"quantity": "the relaxation volume with the Fermi level tied to the conduction band's edge, in Å³", "methods_and_checks": ["Plane-wave PAW DFT, from supercells' stresses, with each method on its own lattice. Against measurements, and as a share of their mean size, HSE06 missed the volumes of 12 dopants in Si, Ge, GaAs and diamond by 20% on average, the pressure shifts of 16 levels in Si, Ge, GaAs and InP by 19%, and the traceless dipoles of 6 defects in Si and diamond by 26%, with every clear sign right. Most of those levels' shifts are largely the band's own. No other host was checked, and so no oxide or nitride."], "members": [{"member": "C on a site of O", "HSE06": 6.7, "DD-r²SCAN": 6.7, "r²SCAN": 6.6}, {"member": "F on a site of O", "HSE06": 4.1, "DD-r²SCAN": 4.2, "r²SCAN": 4.2}, {"member": "N on a site of O", "HSE06": 7.0, "DD-r²SCAN": 7.3, "r²SCAN": 7.4}, {"member": "a vacancy of O", "HSE06": 2.7, "DD-r²SCAN": 3.3, "r²SCAN": 3.2}], "agreement": {"margin": 0.7, "all methods": {"on_each_member's_sign": {"agree": 4, "disagree": 0}, "on_each_pair's_order": {"agree": 5, "disagree": 0, "too_close_to_tell": 1}}, "DD-r²SCAN against HSE06": {"on_each_member's_sign": {"agree": 4, "disagree": 0}, "on_each_pair's_order": {"agree": 5, "disagree": 0, "too_close_to_tell": 1}, "mean_difference": 0.25, "mean_absolute_difference_as_percent_of_the_mean_size": 4.9, "mean_absolute_difference_in_changes_between_members_as_percent_of_their_mean_size": 12.9}, "r²SCAN against HSE06": {"on_each_member's_sign": {"agree": 4, "disagree": 0}, "on_each_pair's_order": {"agree": 5, "disagree": 0, "too_close_to_tell": 1}, "mean_difference": 0.225, "mean_absolute_difference_as_percent_of_the_mean_size": 5.4, "mean_absolute_difference_in_changes_between_members_as_percent_of_their_mean_size": 13.5}}}]}